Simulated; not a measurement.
{"formula": "Ba9SrTi10O30", "space_group": "P4", "property": "relaxed structure and ground state", "method": {"name": "revPBE", "program": "dft", "in_general": "The crystal is relaxed with density functional theory in a plane-wave PAW code, using revPBE, a GGA functional, with spin. DFT starts from a learned potential's guess (PET-MAD or PET-OMat) where that lies near the starting structure, and from the starting structure too where the guess goes far. A few collinear magnetic orders are tried wherever a moment survives, and the relaxation keeps the starting symmetry unless such an order lowers it. All this is at 0 K, for perfectly ordered crystals, without zero-point energy, spin–orbit coupling, a Hubbard U or long-range dispersion forces.", "caveats": ["The real crystal has Ba and Sr at random. This is an ordered model of it, in a supercell of ten formula units."]}, "values": {"volume_Å3_per_atom": 13.79, "density_g_per_cm3": 5.5, "formation_energy_eV_per_atom": -2.931, "band_gap_eV": 1.86, "magnetic_order": "none"}, "structure": {"cell": {"a": 8.9, "c": 8.702}, "sites": [["Ba", "1a", 0, 0, 0], ["Ba", "4d", 0.1999, 0.4008, -0.0025], ["Ba", "4d", 0.1993, 0.4002, 0.5001], ["Sr", "1a", 0, 0, 0.4779], ["Ti", "1b", 0.5, 0.5, 0.2435], ["Ti", "1b", 0.5, 0.5, 0.7397], ["Ti", "4d", 0.1004, 0.7001, 0.2438], ["Ti", "4d", 0.0987, 0.7032, 0.7398], ["O", "1b", 0.5, 0.5, 0.0367], ["O", "1b", 0.5, 0.5, 0.5334], ["O", "2c", 0, 0.5, 0.2745], ["O", "2c", 0, 0.5, 0.766], ["O", "4d", 0.0989, 0.1979, 0.2742], ["O", "4d", 0.0995, 0.2001, 0.7743], ["O", "4d", 0.0999, 0.6994, 0.0373], ["O", "4d", 0.0978, 0.7089, 0.5336], ["O", "4d", 0.3002, 0.6009, 0.273], ["O", "4d", 0.3, 0.6012, 0.7688]], "relaxed_in": "revPBE", "starting_structure": "a guess, made by putting Sr on some of the Ba sites of a supercell of BaTiO3", "before_relaxation": {"space_group": "P4", "cell": {"a": 8.901, "c": 8.027}, "sites": [["Ba", "1a", 0, 0, 0], ["Ba", "4d", 0.2, 0.4, 0], ["Ba", "4d", 0.2, 0.4, 0.5], ["Sr", "1a", 0, 0, 0.5], ["Ti", "1b", 0.5, 0.5, 0.239], ["Ti", "1b", 0.5, 0.5, 0.739], ["Ti", "4d", 0.1, 0.7, 0.239], ["Ti", "4d", 0.1, 0.7, 0.739], ["O", "1b", 0.5, 0.5, 0.0105], ["O", "1b", 0.5, 0.5, 0.5105], ["O", "2c", 0, 0.5, 0.256], ["O", "2c", 0, 0.5, 0.756], ["O", "4d", 0.1, 0.2, 0.256], ["O", "4d", 0.1, 0.2, 0.756], ["O", "4d", 0.1, 0.7, 0.0105], ["O", "4d", 0.1, 0.7, 0.5105], ["O", "4d", 0.3, 0.6, 0.256], ["O", "4d", 0.3, 0.6, 0.756]]}}, "notes_on_the_results": {"notes": ["Relaxed Ba₉SrTi₁₀O₃₀: space group P4, 50 atoms in the primitive cell, 13.79 Å³ per atom, 5.50 g/cm³", "Neighbours: Ba1, Ba2 and Ba3 have 12 O at 2.79 to 3.14 Å [BaO₁₂ cuboctahedron]. Sr has 12 O (4 at 2.65, 4 at 2.78 and 4 at 3.26 Å) [SrO₁₂ cuboctahedron]. Ti1, Ti3 and Ti4 have 6 O (5 at 1.79 to 2.02 and 1 at 2.52 to 2.59 Å) [TiO₆ octahedron, uneven bonds, angles 81 to 98°]. Ti2 has 6 O (1 at 1.80, 4 at 2.01 and 1 at 2.58 Å). O1, O2 and O7 have 2 Ti (1 at 1.80 and 1 at 2.52 to 2.59 Å) and 4 Ba at 2.82 to 2.85 Å. O3, O4, O9 and O10 have 2 Ti at 2.00 to 2.02 Å (165 to 167° apart) and 4 Ba at 2.79 to 3.12 Å. O5 has 2 Ti at 2.01 Å (165° apart), 1 Sr at 2.65 Å and 3 Ba (1 at 2.81, 1 at 3.09 and 1 at 3.14 Å). O6 has 2 Ti at 1.99 and 2.00 Å (163° apart), 3 Ba (1 at 2.79, 1 at 2.80 and 1 at 3.11 Å) and 1 Sr at 3.26 Å. O8 has 2 Ti at 1.79 and 2.52 Å (177° apart), 1 Sr at 2.78 Å and 3 Ba (2 at 2.83 and 1 at 2.91 Å). The shortest Sr–Ti distance is 3.47 Å, Ba–Ti 3.50 Å, Ti–Ti 3.94 Å, Ba–Ba 3.97 Å and Ba–Sr 3.98 Å.", "Formation energy: −2.931 eV per atom, from bcc Ba (space group Im-3m), fcc Sr (space group Fm-3m, ferromagnetic in revPBE, unlike the real metal), hcp Ti (space group P6_3/mmc) and O₂ molecules.", "Magnetism: no moments survive from a start with parallel spins.", "Band gap (revPBE): 1.86 eV. Whether it is direct is left open, since the calculated cell is nearly 10 copies of a smaller one, whose bands it folds together."]}, "run_times": {"this_calculation": ["The learned potential PET-MAD, first guess at the structure, which DFT may not use (50 atoms): 13 s on 4 vCPUs (AMD EPYC).", "revPBE single point, 2 runs (50 atoms): 13 s (54 k-points) and 26 s (3×3×3 k-mesh, spin-polarised) on 16 vCPUs (AMD EPYC).", "revPBE relaxation, 2 runs (50 atoms, 3×3×3 k-mesh): 34 s (2 steps) and 3.0 min (13 steps) on 16 vCPUs.", "revPBE single point with band energies, 3 runs (50 atoms, 3×3×3 k-mesh): from 38 s (bands at 15 k-points) to 55 s (bands at 33 k-points) on 16 vCPUs (AMD EPYC), summing to 2.4 min.", "Together these used 1.8 vCPU-hours."]}}